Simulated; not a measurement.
{"formula": "AgV2F12", "space_group": "P-1", "property": "band gap", "method": {"name": "HSE06, without phonons or spin–orbit coupling", "program": "dft", "known_error": "We have no test on such magnets, and in our tests on 44 magnetic insulators of 3d metals HSE06 missed the measured gap by 0.7 eV on average."}, "notes": ["The least direct gap is taken within one spin.", "HSE06's band edges were sought on its k-mesh, at points where the ground state's bands lie at or near their edges, and where its own levels pointed to a narrower gap. So a place that symmetry doesn't fix is usually taken from those bands, and is only rough.", "Coordinates of k are in the reciprocal axes of the conventional cell.", "The remaining notes are on the crystal's structure and ground state.", "r²SCAN+rVV10 can choose the wrong magnetic order, or give one to a crystal that really has none."], "caution": "The crystal's structure or ground state is in some doubt; see the notes after the results.", "structure": {"cell": {"a": 4.873, "b": 5.241, "c": 8.583, "alpha": 75.7, "beta": 87.54, "gamma": 64.85}, "sites": [["Ag", "1a", 0, 0, 0], ["V", "2i", 0.2379, 0.5244, 0.7252], ["F", "2i", 0.1464, 0.2603, 0.2699], ["F", "2i", 0.1914, 0.2914, 0.6307], ["F", "2i", 0.213, 0.2792, 0.9258], ["F", "2i", 0.2841, 0.7528, 0.5564], ["F", "2i", 0.2956, 0.7362, 0.8612], ["F", "2i", 0.3637, 0.6854, 0.2349]], "relaxed_in": "r²SCAN+rVV10", "starting_structure": "a guess, made by putting other elements into another crystal's structure, and relaxing or resizing it with learned potentials"}, "values": {"band_gap_eV": 3.02, "gap_type": "between opposite spins", "valence_top_at": "zone-boundary point k = (0, 0.5, 0)", "conduction_bottom_at": "near k = (0.52, 0.22, 0.16)", "least_direct_gap_eV": 3.16, "least_direct_gap_at": "near k = (0.54, 0.21, 0.09)", "sizes_of_the_largest_moments_within_atomic_spheres_μB": {"Ag": 0.65}}, "ground_state": {"method": "r²SCAN+rVV10", "program": "dft", "energy_above_hull_meV_per_atom": 0, "band_gap_eV": 1.28, "magnetic_order": "ferromagnetic", "kind_of_order_is_decided_in_this_method": false}, "notes_on_the_results": {"notes": ["The valence top is in the majority spin, and the conduction bottom in the other.", "The remaining notes are on the crystal's structure and ground state.", "The magnetic order is undecided, since the lowest states are too close to rank with confidence."]}, "run_times": {"this_property": ["HSE06 single point with band energies (15 atoms, 40 k-points, bands at 7 k-points, spin-polarised): 46 s on 16 vCPUs (AMD EPYC)."]}}